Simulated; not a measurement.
{"formula": "Ac2VN3", "space_group": "C2/c", "property": "orbital make-up of the electronic states", "method": {"name": "r²SCAN, with Löwdin's projections of the states", "program": "our DFT code", "known_error": "In our tests on 61 crystals, our DFT code and VASP agreed within 0.05 eV on a centre and 1 point on a share nine times in ten, but another choice of orbitals often changes a share by 10 to 60% of itself, and typically moves a centre by 0.1 eV, or by 0.3 for an early metal's d and 0.7 for a metal's p."}, "notes": ["Our DFT code projects the states on free atoms' orbitals, made orthogonal by Löwdin's method, and our own script averages over energy, so counts and shares are approximate.", "A shell's centre is the mean energy of the middle 80% of its filled states, over all its element's atoms, and its marks are the means around their 10% and 90% points. Its count includes its share of the bonds, so a formally empty shell has one too.", "What a shell has below the lowest energy that is counted, as in the 2s bands of N, O and F, is left out, so its count can be short.", "Energies are from the Fermi level, and states are counted down to −12 eV. A shell may have gaps between its marks, so its centre is a mean and needn't be a level. Weight in a distant band can pull a mark far out, and the centre too.", "Densities of states are of both spins, and are converged to about 5%, except beside narrow peaks and in dips. Those at the Fermi level are averaged over about 0.1 eV, so beside a steep edge they take in its tail.", "The rest of the states lies in shells that aren't named, such as most elements' outer s, or in no orbital, as between the atoms. Most metals' empty p shells aren't projected on, so their neighbours' counts and shares take in part of that weight.", "The d shell of Ac is wide enough to take in part of the neighbours' states, so its weight in the filled states and at the Fermi level can be too high.", "The f shell of Ac is empty in the free atom, so its count is mixed in from other states, and its weight in the filled states and at the Fermi level depends much on the projection.", "The values leave out spin–orbit coupling.", "The remaining notes are on the crystal's structure and ground state.", "r²SCAN can give a metal moments that are too large, or that the real one lacks, and can choose the wrong order."], "caution": "The crystal's structure or ground state is in some doubt; see the notes after the results.", "structure": {"cell": {"a": 5.624, "b": 11.4, "c": 12.546, "beta": 93.23}, "sites": [["Ac", "8f", 0.2261, 0.198, 0.3503], ["Ac", "8f", 0.236, 0.1092, 0.9285], ["V", "8f", 0.2203, 0.4965, 0.3271], ["N", "4e", 0, 0.3861, 0.25], ["N", "4e", 0, 0.994, 0.25], ["N", "8f", 0.1983, 0.341, 0.8632], ["N", "8f", 0.2369, 0.0885, 0.5477]], "relaxed_in": "r²SCAN", "starting_structure": "a guess, made by putting other elements into another crystal's structure, and relaxing or resizing it with learned potentials"}, "values": {"filled_shells": {"Ac 6d": {"electrons_per_atom": 1.5, "centre_eV": -3.3, "lower_mark_eV": -5.2, "upper_mark_eV": -0.3}, "Ac 5f": {"electrons_per_atom": 0.4, "centre_eV": -3.41, "lower_mark_eV": -5.2, "upper_mark_eV": -0.6}, "V 3d": {"electrons_per_atom": 3.3, "centre_eV": -3.63, "lower_mark_eV": -5.4, "upper_mark_eV": -0.4}, "N 2p": {"electrons_per_atom": 3.9, "centre_eV": -3.99, "lower_mark_eV": -5.3, "upper_mark_eV": -2.7}}, "states_at_the_fermi_level_per_eV_per_atom": 0.45, "mean_states_per_eV_per_atom_in_ranges_from_the_fermi_level": {"−1.5 to 0 eV": 0.22, "−0.3 to 0 eV": 0.39, "0 to 0.3 eV": 0.57, "0 to 1.5 eV": 0.58}, "shares_at_the_fermi_level_percent": {"V 3d": 38, "Ac 6d": 37, "N 2p": 12, "Ac 5f": 8, "the rest": 5}, "states_at_the_fermi_level_per_eV_per_atom_of_its_element": {"Ac 6d": 0.49, "Ac 5f": 0.1, "V 3d": 1.02, "N 2p": 0.11}}, "ground_state": {"method": "r²SCAN", "program": "our DFT code", "energy_above_hull_meV_per_atom": 0, "magnetic_order": "ferromagnetic", "kind_of_order_is_decided_in_this_method": false}, "notes_on_the_results": {"notes": ["Within 1.5 eV of the Fermi level the density of states, per eV and atom and averaged over about 0.1 eV, is highest (0.66) at the upper end of that range. Unaveraged, it is under 0.002, as in a gap or a very light band, from about −2.43 to −1.13 eV.", "The remaining notes are on the crystal's structure and ground state.", "The magnetic order is undecided, since the lowest states are too close to rank with confidence."]}, "run_times": {"this_property": ["Our DFT code, r²SCAN single point with density of states (24 atoms, 147 k-points, 1,014-point k-mesh for the density of states, spin-polarised): 14 min on 16 vCPUs (Intel Xeon)."]}}